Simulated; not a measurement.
{"formula": "ZrV14W", "space_group": "Cmmm", "property": "orbital make-up of the electronic states", "method": {"name": "r²SCAN, with Löwdin's projections of the states", "program": "our DFT code", "known_error": "In our tests on 61 crystals, our DFT code and VASP agreed within 0.05 eV on a centre and 1 point on a share nine times in ten, but another choice of orbitals often changes a share by 10 to 60% of itself, and typically moves a centre by 0.1 eV, or by 0.3 for an early metal's d and 0.7 for a metal's p."}, "notes": ["Our DFT code projects the states on free atoms' orbitals, made orthogonal by Löwdin's method, and our own script averages over energy, so counts and shares are approximate.", "A shell's centre is the mean energy of the middle 80% of its filled states, over all its element's atoms, and its marks are the means around their 10% and 90% points. Its count includes its share of the bonds, so a formally empty shell has one too.", "Energies are from the Fermi level, and states are counted down to −17 eV. A shell may have gaps between its marks, so its centre is a mean and needn't be a level. Weight in a distant band can pull a mark far out, and the centre too.", "Densities of states are of both spins, and are converged to about 5%, except beside narrow peaks and in dips. Those at the Fermi level are averaged over about 0.1 eV, so beside a steep edge they take in its tail.", "The rest of the states lies in shells that aren't named, such as most elements' outer s, or in no orbital, as between the atoms. Most metals' empty p shells aren't projected on, so their neighbours' counts and shares take in part of that weight.", "These states are calculated without spin–orbit coupling, which would split W 5d.", "The remaining notes are on the crystal's structure and ground state.", "r²SCAN can give a metal moments that are too large, or that the real one lacks, and can choose the wrong order."], "caution": "The crystal's structure or ground state is in some doubt; see the notes after the results.", "structure": {"cell": {"a": 6.15, "b": 8.709, "c": 8.563}, "sites": [["Zr", "2a", 0, 0, 0], ["V", "2c", 0.5, 0, 0.5], ["V", "2d", 0, 0, 0.5], ["V", "4e", 0.25, 0.25, 0], ["V", "4f", 0.25, 0.25, 0.5], ["V", "8n", 0, 0.2494, 0.2614], ["V", "8o", 0.2584, 0, 0.2618], ["W", "2b", 0.5, 0, 0]], "relaxed_in": "r²SCAN", "starting_structure": "a guess, made by putting other elements into a known structure and scaling its cell"}, "values": {"filled_shells": {"Zr 4d": {"electrons_per_atom": 3.5, "centre_eV": -2.02, "lower_mark_eV": -3.7, "upper_mark_eV": -0.4}, "V 3d": {"electrons_per_atom": 3.9, "centre_eV": -1.54, "lower_mark_eV": -3.0, "upper_mark_eV": -0.4}, "W 5d": {"electrons_per_atom": 5.2, "centre_eV": -2.21, "lower_mark_eV": -3.5, "upper_mark_eV": -0.7}}, "states_at_the_fermi_level_per_eV_per_atom": 1.15, "mean_states_per_eV_per_atom_in_ranges_from_the_fermi_level": {"−1.5 to 0 eV": 1.46, "−0.3 to 0 eV": 1.14, "0 to 0.3 eV": 1.24, "0 to 1.5 eV": 0.87}, "shares_at_the_fermi_level_percent": {"V 3d": 80, "Zr 4d": 4, "W 5d": 3, "the rest": 13}, "states_at_the_fermi_level_per_eV_per_atom_of_its_element": {"Zr 4d": 0.74, "V 3d": 1.05, "W 5d": 0.55}}, "ground_state": {"method": "r²SCAN", "program": "our DFT code", "energy_above_hull_meV_per_atom": 61, "magnetic_order": "antiferromagnetic"}, "notes_on_the_results": {"notes": ["Within 1.5 eV of the Fermi level the density of states, per eV and atom and averaged over about 0.1 eV, is highest (1.94) at the lower end of that range. Within 1.5 eV of the Fermi level it is lowest (0.52) at +0.90 eV.", "The remaining notes are on the crystal's structure and ground state.", "In its magnetic order, a distortion strains the crystal by up to 2.0% and shifts atoms by up to 0.02 Å, which is averaged out in the structure that is given."]}, "run_times": {"this_property": ["Our DFT code, r²SCAN single point with density of states (32 atoms, 150 k-points, 891-point k-mesh for the density of states, spin-polarised): 24 min on 16 vCPUs (Intel Xeon)."]}}